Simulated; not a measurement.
{"property": "segregation of a dopant, solute or vacancy to a planar fault", "host": "InP", "host_structure": "zinc-blende", "fault": "antiphase boundary on (1 1 0)", "guest": "C on a site of In, at a charge of +1", "series": ["Guests on sites of In at the antiphase boundary on (1 1 0) in zinc-blende InP"], "definition": "A segregation energy is that of the cell with the guest at a site, less that with it at the reference, 7.3 Å from the fault's middle. A negative one means that the fault binds the guest. The two elements change places across the boundary, so that as built like atoms bond, as many of each. As the clean fault relaxed, its two sides moved 0.7 Å sideways from the ideal structure's. The cell has a uniform background of opposite charge, and no free carriers. The record is for this charge alone, which needn't be the stable one.", "method": "r²SCAN, with plane waves and PAW, in a fixed periodic cell of 192 sites, in which the faults lie 17 Å apart and the guest 11.8 Å from its images. The learned potential PET-MAD, which knows no charge, relaxed 16 starts, with the guest or its neighbours pushed off each site. r²SCAN relaxed every atom, from each ideal site and from a form off it, shaken and without symmetry. The plane waves faded out smoothly about a cutoff of 390 eV, with Gaussian smearing of 0.01 eV, and energies are taken to zero width. The k-mesh was 2×2×1, shifted off Γ. The DFT code's search for lower electronic states ran on each final structure, and included magnetic ones. HSE06 and PBEsol repeated the main sites as single points on r²SCAN's structures, at 390 and 390 eV. The structures were scaled by 0.995 for PBEsol, which brings the pure host to that functional's own volume. There is no spin–orbit coupling, and no vibration or temperature. Neighbours are listed out to 3.12 Å, or to 1.22 times the nearest one's distance if that is more.", "known_errors": "No segregation energy has been checked against a measurement. Wider or longer cells moved ten guests' energies by 0.003 eV (3%) on average, and at most by 0.019. A search with about three times the starts, and harder shakes, changed one of 32 cases drawn at random by over 0.01 eV: an interstitial H, by 0.08. None of those guests had a lone pair.", "doubts": ["Some of these results are doubtful; see the notes after them."], "segregation_energy_on_the_site_nearest_the_fault's_middle_eV": {"r2SCAN": -0.975, "HSE06": -0.977, "PBEsol": -0.755}, "agreement": "The methods agree on the sign. They span 0.222, or 25% of their mean size.", "sites": [{"height_ang": -1.02, "segregation_energy_eV": {"r2SCAN": -0.975, "HSE06": -0.977, "PBEsol": -0.755}, "r2SCAN": {"without_the_guest": {"neighbours_ang": "1 P at 2.552, 2 P at 2.594, 1 In at 2.752", "bader_charge_e": 0.67}, "neighbours_ang": "1 P at 1.956, 2 P at 1.971, 1 In at 2.436", "move_off_the_site_ang": 0.12, "bader_charge_e": -1.12, "gap_on_a_mesh_that_misses_the_band_edges_eV": 0.85}}, {"height_ang": -3.08, "segregation_energy_eV": {"r2SCAN": -0.011, "HSE06": 0.196, "PBEsol": 0.091}, "r2SCAN": {"without_the_guest": {"neighbours_ang": "2 P at 2.554, 1 P at 2.573, 1 P at 2.616", "bader_charge_e": 0.97}, "neighbours_ang": "2 P at 1.825, 1 P at 1.836", "move_off_the_site_ang": 0.92, "bader_charge_e": -1.67, "gap_on_a_mesh_that_misses_the_band_edges_eV": 0.28}}, {"height_ang": -5.27, "segregation_energy_eV": {"r2SCAN": -0.263}, "r2SCAN": {"without_the_guest": {"neighbours_ang": "1 P at 2.545, 1 P at 2.551, 2 P at 2.558", "bader_charge_e": 0.97}, "neighbours_ang": "1 P at 1.970, 1 P at 1.983, 2 P at 2.006", "move_off_the_site_ang": 0.03, "bader_charge_e": -1.01, "gap_on_a_mesh_that_misses_the_band_edges_eV": 0.83}}, {"height_ang": -7.27, "role": "the reference", "stands_at_eV": 0.0, "r2SCAN": {"without_the_guest": {"neighbours_ang": "3 P at 2.559, 1 P at 2.564", "bader_charge_e": 0.97}, "neighbours_ang": "1 P at 1.985, 1 P at 1.992, 2 P at 2.004", "move_off_the_site_ang": 0.05, "bader_charge_e": -0.98, "gap_on_a_mesh_that_misses_the_band_edges_eV": 0.81}}], "clean_fault_r2SCAN": {"energy_mJ_per_m2": 469, "expansion_along_the_normal_ang": 0.007, "volume_for_each_site_ang3": 25.77}, "perfect_crystal_r2SCAN": {"space_group": "F-43m (216)", "unstrained_cell_to_which_the_indices_refer": {"a_ang": 5.907, "b_ang": 5.907, "c_ang": 5.907, "alpha": 90.0, "beta": 90.0, "gamma": 90.0}, "bulk_modulus_at_fixed_shape_and_sites_GPa": 68, "unstrained_gap_eV": 1.03}, "structures_r2SCAN": {"about": "The atoms are those nearest the guest, in Å from it, with z along the fault's normal.", "cell_ang": [[0.0, 11.814, 0.0], [-12.53, 0.0, 0.0], [0.0, 0.0, 33.429]], "at_a_height_of_-1.02_ang": ["C 0.000 0.000 0.000", "P 0.000 -1.109 -1.611", "P 1.657 1.066 0.016", "P -1.657 1.066 0.016", "In 0.000 -1.656 1.787", "P 1.961 2.215 1.926", "P -1.961 2.214 1.926", "In 2.064 -2.794 -1.919", "In -2.063 -2.793 -1.919", "In 0.000 0.057 -4.025", "In 1.987 2.879 -2.001", "In -1.987 2.879 -2.001", "In 4.110 -0.194 0.035", "In -4.111 -0.194 0.035", "P 0.000 -0.632 4.129", "P 2.006 -3.379 1.976", "P -2.006 -3.379 1.976", "In 0.000 3.908 2.041", "In 2.088 0.826 4.135", "In -2.087 0.826 4.135"], "at_the_reference": ["C 0.000 0.000 0.000", "P 0.000 -1.154 -1.615", "P 0.000 -1.144 1.631", "P -1.645 1.145 -0.030", "P 1.645 1.144 -0.030", "In -2.039 -2.827 1.921", "In 2.039 -2.827 1.921", "In 0.000 0.041 -3.984", "In -1.979 2.834 1.998", "In 1.978 2.833 1.998", "In -1.982 2.834 -2.073", "In 1.982 2.834 -2.073", "In -2.048 -2.838 -2.006", "In 2.048 -2.838 -2.006", "In 0.000 0.038 4.076", "In 4.094 -0.046 0.048", "In -4.093 -0.045 0.048"]}, "notes_on_the_results": {"doubts": ["The two farthest sites differ by 0.263 eV, or 27% of the largest energy near the fault, so the reference is that uncertain."]}, "run_times": ["r²SCAN relaxation of the perfect crystal, in the DFT code (2 atoms): 7 s on 8 vCPUs (AMD EPYC).", "a search of a boundary's structures on the learned potential PET-MAD (32 atoms): 33 s on 16 vCPUs (Intel Xeon).", "r²SCAN relaxation of a fault, with single points of it and of the perfect crystal, in the DFT code (32 atoms): 157 s on 16 vCPUs (AMD EPYC).", "a search of a guest's sites and forms on the learned potential PET-MAD (192 atoms): 62 s on 16 vCPUs (Intel Xeon).", "r²SCAN runs of the wide cell without a guest, in the DFT code, 2 runs (192 atoms): 34 to 101 s each on 16 vCPUs (AMD EPYC, Intel Xeon).", "r²SCAN relaxation and single point of a guest at one site, in the DFT code, 8 runs (192 atoms): 448 to 2,168 s each on 16 vCPUs (AMD EPYC, Intel Xeon).", "HSE06 single points on r²SCAN's structures, in the DFT code (192 atoms): 1,750 s on 32 vCPUs (AMD EPYC).", "PBEsol search for the perfect crystal's volume, in the DFT code (2 atoms): 4 s on 8 vCPUs (AMD EPYC).", "PBEsol single points on r²SCAN's structures, in the DFT code, 3 runs (192 atoms): 227 to 582 s each on 16 vCPUs (AMD EPYC, AMD EPYC 9755, Intel Xeon)."]}